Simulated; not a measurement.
{"material": "amorphous Si₉₅Sr₅ oxide", "family": "silicate, aluminate and oxynitride glasses", "design": {"Al": 0, "Mg": 0, "Sr": 5, "La": 0, "Y": 0, "Sc": 0, "Ta": 0, "Ti": 0, "nitrogen": 0}, "nominal_atomic_percent": {"Si": 32.2, "Sr": 1.7, "O": 66.1}, "method": "One small cell of this glass, which a learned potential quenched from the melt. r²SCAN in the DFT code relaxed the atoms without spin, in a cell whose volume the potential had set, and HSE06 was run on the result. A gap lies between a cell's highest filled and lowest empty levels at Γ, so tail and defect states count. The formation energy is from the elements' crystals and O₂ and N₂ molecules, with no correction. The quench is many orders of magnitude faster than any real melt's, and the glass has no hydrogen or pores, so a deposited film may be denser or lighter. This composition may crystallise or unmix when it is really melted.", "check_against_measurements": "None of these values has been checked against measurements.", "atoms_in_the_cell": {"O": 53, "Si": 26, "Sr": 1}, "shows_crystalline_order": false, "formation_energy_ev_per_atom": -2.929, "r2scan_gap_ev": 4.577, "hse06_gap_ev": 5.632, "relaxation": {"converged": true, "steps": 7, "energy_change_ev": -0.075, "largest_force_left_ev_per_angstrom": 0.032}, "structure_from_the_learned_potential": {"cubic_cell_side_angstrom": 10.664, "positions_angstrom": {"O": [[6.916, 2.909, 8.428], [2.337, 3.414, 0.321], [4.165, 2.633, 4.066], [0.454, 0.055, 9.156], [2.203, 1.139, 3.087], [5.052, 5.625, 5.606], [4.712, 3.115, 9.885], [9.515, 2.25, 8.38], [7.405, 8.555, 10.075], [9.596, 2.581, 3.547], [8.492, 4.824, 1.701], [4.796, 9.49, 9.686], [7.919, 1.18, 10.114], [0.555, 6.406, 7.437], [0.445, 9.131, 6.994], [10.071, 8.901, 10.552], [2.194, 9.221, 10.379], [10.516, 0.062, 3.581], [8.394, 0.736, 2.128], [4.619, 0.117, 3.434], [8.128, 4.554, 4.688], [9.965, 3.07, 5.992], [1.753, 5.576, 9.564], [0.98, 3.754, 7.854], [9.191, 7.8, 8.245], [5.341, 5.036, 8.192], [0.571, 5.25, 1.172], [2.714, 10.088, 7.99], [3.916, 0.741, 5.865], [0.86, 1.191, 6.951], [3.619, 8.846, 4.935], [4.156, 3.293, 6.654], [4.167, 1.966, 1.529], [0.722, 0.106, 1.165], [8.31, 0.551, 4.815], [2.93, 5.482, 7.229], [2.019, 9.19, 2.859], [9.89, 6.82, 2.788], [6.763, 4.701, 10.338], [6.217, 1.944, 5.619], [9.877, 7.342, 5.477], [3.972, 7.194, 2.99], [6.315, 10.48, 0.9], [5.829, 5.377, 1.983], [1.571, 7.09, 4.232], [3.205, 0.996, 10.004], [7.629, 0.605, 7.418], [3.342, 5.788, 0.94], [6.86, 2.698, 1.37], [9.175, 6.622, 0.086], [5.381, 7.787, 0.904], [0.042, 4.948, 4.383], [6.079, 9.977, 5.549]], "Si": [[3.299, 10.105, 9.521], [5.921, 3.93, 9.185], [1.136, 10.438, 7.701], [6.992, 4.345, 1.233], [7.089, 0.595, 5.868], [4.547, 10.181, 4.971], [1.998, 5.012, 0.379], [8.925, 7.972, 9.868], [1.552, 5.271, 7.999], [7.333, 1.13, 0.975], [1.201, 10.593, 2.7], [0.679, 9.874, 10.507], [9.735, 5.877, 1.421], [5.998, 9.087, 0.077], [10.33, 7.69, 7.05], [4.617, 6.529, 1.632], [9.516, 3.814, 4.643], [9.189, 1.014, 3.521], [4.611, 2.213, 5.578], [0.026, 2.561, 7.306], [4.402, 4.92, 6.843], [0.019, 6.56, 4.233], [2.788, 8.057, 3.749], [3.781, 1.47, 2.997], [3.574, 2.378, 0.081], [8.005, 1.719, 8.58]], "Sr": [[6.759, 6.29, 4.346]]}}, "structure_relaxed_by_dft": {"cubic_cell_side_angstrom": 10.664, "positions_angstrom": {"O": [[6.914, 2.904, 8.409], [2.349, 3.397, 0.324], [4.15, 2.64, 4.085], [0.459, 0.061, 9.161], [2.201, 1.15, 3.088], [5.008, 5.63, 5.61], [4.74, 3.094, 9.905], [9.519, 2.245, 8.405], [7.418, 8.56, 10.091], [9.594, 2.611, 3.528], [8.483, 4.826, 1.693], [4.805, 9.489, 9.666], [7.906, 1.161, 10.094], [0.534, 6.389, 7.454], [0.475, 9.119, 7.014], [10.076, 8.912, 10.574], [2.196, 9.225, 10.376], [10.511, 0.083, 3.581], [8.406, 0.744, 2.103], [4.615, 0.125, 3.434], [8.143, 4.581, 4.668], [9.877, 3.026, 6.003], [1.738, 5.546, 9.558], [0.966, 3.735, 7.825], [9.207, 7.818, 8.258], [5.314, 5.022, 8.186], [0.582, 5.237, 1.182], [2.715, 10.11, 7.996], [3.918, 0.729, 5.85], [0.844, 1.179, 6.937], [3.65, 8.834, 4.925], [4.141, 3.28, 6.672], [4.183, 1.976, 1.551], [0.732, 0.123, 1.17], [8.29, 0.589, 4.777], [2.906, 5.472, 7.213], [2.002, 9.201, 2.883], [9.908, 6.776, 2.812], [6.769, 4.709, 10.316], [6.199, 1.948, 5.622], [9.893, 7.337, 5.492], [3.958, 7.208, 2.956], [6.307, 10.486, 0.899], [5.829, 5.385, 1.971], [1.585, 7.088, 4.25], [3.218, 0.981, 10.034], [7.656, 0.618, 7.388], [3.345, 5.781, 0.905], [6.864, 2.707, 1.351], [9.191, 6.631, 0.098], [5.375, 7.79, 0.89], [0.078, 4.931, 4.449], [6.093, 9.979, 5.529]], "Si": [[3.302, 10.102, 9.521], [5.922, 3.923, 9.172], [1.134, 10.447, 7.708], [6.99, 4.356, 1.21], [7.09, 0.616, 5.85], [4.557, 10.182, 4.963], [1.995, 4.988, 0.367], [8.942, 7.981, 9.879], [1.534, 5.245, 7.988], [7.336, 1.139, 0.956], [1.198, 10.611, 2.707], [0.689, 9.883, 10.513], [9.742, 5.865, 1.43], [5.998, 9.09, 0.067], [10.35, 7.689, 7.061], [4.607, 6.523, 1.612], [9.516, 3.825, 4.645], [9.193, 1.047, 3.501], [4.594, 2.21, 5.594], [10.664, 2.547, 7.294], [4.375, 4.908, 6.84], [0.041, 6.536, 4.261], [2.789, 8.06, 3.751], [3.782, 1.48, 3.018], [3.595, 2.37, 0.1], [8.004, 1.72, 8.566]], "Sr": [[6.755, 6.309, 4.419]]}}, "run_times": ["a learned potential's quench at 7 K/ps in LAMMPS, 4 melts to a run, 4 runs (399 to 401 atoms): 4,181 to 5,667 s each on 4 vCPUs (AMD EPYC).", "a learned potential's quench of 6 small cells in LAMMPS (80 atoms): 213 s on 4 vCPUs (AMD EPYC).", "r²SCAN relaxation, 6 runs (79 to 80 atoms): 33 to 73 s each on 16 vCPUs (AMD EPYC, Intel Xeon).", "r²SCAN single point, 6 runs (79 to 80 atoms): 5 to 14 s each on 16 vCPUs (AMD EPYC, Intel Xeon).", "HSE06 single point, 6 runs (79 to 80 atoms): 13 to 32 s each on 16 vCPUs (AMD EPYC, Intel Xeon)."]}